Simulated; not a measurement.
{"material": "Fm-3m Al(111) on P6₃/mmc MgMoN₂(0001)", "family": "metals on semiconductors and insulators", "design": {"substrate": "MgMoN2", "film": "Al", "fit": 1}, "method": "One abrupt interface between two stoichiometric slabs in vacuum, at 0 K, with the film strained to the substrate. Indices are on the axes of each space group's standard setting. Each crystal was relaxed beforehand in r²SCAN+rVV10 in VASP. The learned potential PET-MAD ranked its faces and endings, and with D3 chose the arrangement, and but for magnetic metals and some other magnets set the film's thinning and inner displacements and each slab's far face, which DFT holds as they are. r²SCAN+rVV10 in our DFT code (PAW, 480 eV, dipole correction) relaxed up to 6 Å on each side of the interface, and the same atoms of each slab alone, for up to three pairs of endings. The values are those of the pair with the highest work of separation less the cost of its two cuts, which is the potential's less what the bare slabs gain in DFT. Band edges are those of the unstrained bulk crystals in HSE06, plus any spin–orbit shift from r²SCAN in VASP, lined up by the atoms' potentials in each slab's middle, and followed to the interface along any field there.", "check_against_measurements": {"summary": "The barriers were compared with published measurements on 249 pairs, whatever face was measured and with a pair's two barriers related by its measured gap, and were 0.45 eV off for electrons and 0.53 for holes (root mean square), with the largest misses on wide gaps. Their differences between two substrates under one metal beat predicting none, though for electrons only narrowly without the gaps of over 5 eV, but those between two metals on one substrate didn't: they were 0.44 eV off against 0.38, though 70% of those measured at 0.2 eV or more had the right sign. The works were compared with those of 62 pairs, mostly from liquid drops on ceramics or glass and then raised by 28% (the median by which the solid metals' calculated surface energies exceed their liquids' measured surface tensions), and were 0.76 J/m² too high on average, most of all on nitrides, SiC and diamond, and their differences were worse than predicting none (1.04 against 0.54 J/m²). The dipole is unchecked. Where two metals' barriers were calculated to differ by 0.65 eV or more, the measured difference was typically a third of that, so a ranking of metals is the calculation's, and may not hold in real contacts. The 25 electron barriers that were calculated at 0.6 eV or less, with 1.5 eV or more for holes, were 0.5 eV too low on average. About a fifth of the library was added after this comparison: most of its magnets, ordered alloys and semimetals, every crystal of over 24 atoms, and those with Pr, Nd or a noble gas. Eleven electron barriers with those metals, seven of them Cr's, were then 0.77 eV off, or 0.43 without Cr on BN, which was 2.2 eV too low. Three more were stopped unfinished.", "properties": {"electron barrier": {"bar": "missed, with an error in a change of substrate of 0.63 eV, against a bar of 0.40 and 1.31 for predicting no change", "least_change_taken_as_resolved": "0.65 eV"}, "hole barrier": {"bar": "missed, with an error in a change of substrate of 0.80 eV, against a bar of 0.40 and 1.71 for predicting no change", "least_change_taken_as_resolved": "0.8 eV"}}, "failed": {"a barrier's change between two metals on one substrate": "an error of 0.44 eV, against a bar of 0.40 and 0.38 for predicting no change", "work of separation": "an error in a change of 1.04 J/m², against a bar of 0.45 and 0.54 for predicting no change"}}, "known_limit": "Against measurements of liquid metals on crystals with a gap, this method's works of separation did worse than predicting no change. They are those of ideal, clean faces, and can be many times the measured ones, above all on diamond, SiC and nitrides.", "warnings": ["Nothing tests how far the two crystals would react in time, or whether this interface could be grown. Other faces, endings or oxygen contents can give very different values."], "caution": "Some of these results are doubtful; see the notes after them.", "substrate": {"formula": "MgMoN2", "space_group": "P6_3/mmc", "lattice_lengths_A": [2.906, 2.906, 10.504], "face": "(0001)", "cells_in_the_ending": 2, "outer_planes_before_relaxing": "Mg, N₂ at 1.3 Å, Mo₂ at 2.6 Å", "on_the_relaxed_bare_face": "each element's outermost atom lies at a depth of 0.0 Å for Mg, 1.1 Å for N and 2.4 Å for Mo", "hse06_gap_eV": 1.28, "r2scan_rvv10_gap_without_spin_orbit_coupling_eV": 0.87, "spin_orbit_coupling_included": true, "bare_ionisation_energy_eV": 3.25, "bare_electron_affinity_eV": 1.97}, "film": {"formula": "Al", "space_group": "Fm-3m", "lattice_lengths_A": [3.978, 3.978, 3.978], "face": "(111)", "cells_in_the_ending": 1, "outer_planes_before_relaxing": "Al, Al at 2.3 Å", "note": "The lattice lengths are the unstrained crystal's, and the bare levels the strained film's.", "bare_work_function_eV": 4.25}, "fit": "2 cells of Al(111) on 2 of MgMoN₂(0001), with [10-1] along [11-20], in 14.6 Å² and 52 atoms; the film is strained by +3.3% and +3.3% in the plane and −2.4% along its normal", "values": {"electron_barrier_eV": 1.47, "hole_barrier_eV": -0.19, "work_of_separation_J_per_m2": 1.43, "shortest_distance_across_A": 2.96, "interface_dipole_eV": 0.8}, "standard_errors": {"electron_barrier_eV": 0.2, "hole_barrier_eV": 0.2, "interface_dipole_eV": 0.2}, "definitions": {"electron_barrier_eV": "The substrate's conduction edge less the Fermi level.", "hole_barrier_eV": "The Fermi level less the substrate's valence edge.", "work_of_separation_J_per_m2": "The energy to part the interface into two relaxed slabs, with the film still strained.", "shortest_distance_across_A": "The shortest distance between an atom of the substrate and one of the film.", "interface_dipole_eV": "How far joining raises the film's levels against the substrate's, from where a common vacuum level puts them.", "standard_errors": "Rough allowances for tied endings, a field in a slab, charge in r²SCAN's bands or a semimetal's gap on the k-mesh. They aren't statistical, and leave out the method's own error."}, "search": ["the learned potential PET-MAD, with D3's dispersion, relaxed 32 placings, and has a work of separation of 1.74 J/m² for this one", "MgMoN₂(0001) is made neutral by a partly filled outer plane, and ends, before relaxing and in 2 cells of its face, in Mg, N₂ at 1.3 Å, Mo₂ at 2.6 Å"], "other_endings": [], "bonding": "shortest distance across 2.96 Å (Al–Mg, the film's atom first); contacts within 1.17 times their covalent radii and 0.7 Å of both atoms' shortest: Al–Mg 13.7 per nm² at 2.96–2.97 Å", "structure": {"cell_A": [[2.906, 0.0, 0.0], [0.0, 5.034, 0.0], [0.0, 0.0, 53.76]], "symbols": "Mg N N Mo Mo N N Mg Mg N N Mo Mo N N Mg Mg N N Mo Mo N N Mg Mg N N Mo Mo N N Mg Mg N N Mo Mo N N Mg Al Al Al Al Al Al Al Al Al Al Al Al", "substrate_atoms": 40, "positions_from_the_learned_potential_A": [[0.0, 0.04, 7.09], [1.46, 4.21, 8.27], [0.0, 1.66, 8.33], [1.45, 0.85, 9.57], [0.0, 3.34, 9.51], [1.45, 4.18, 10.81], [0.0, 1.69, 10.85], [0.0, 5.03, 12.15], [1.45, 2.52, 12.15], [1.45, 0.84, 13.49], [0.0, 3.36, 13.49], [1.45, 4.19, 14.78], [0.0, 1.68, 14.78], [1.45, 0.84, 16.08], [0.0, 3.36, 16.08], [0.0, 0.0, 17.41], [1.45, 2.52, 17.41], [1.45, 4.19, 18.74], [0.0, 1.68, 18.74], [1.45, 0.84, 20.04], [0.0, 3.36, 20.04], [1.45, 4.19, 21.33], [0.0, 1.68, 21.33], [0.0, 0.0, 22.66], [1.45, 2.52, 22.66], [1.45, 0.84, 24.0], [0.0, 3.36, 24.0], [1.45, 4.19, 25.29], [0.0, 1.68, 25.29], [1.45, 0.84, 26.58], [0.0, 3.36, 26.58], [2.91, 0.0, 27.92], [1.45, 2.51, 27.92], [1.45, 4.21, 29.22], [2.9, 1.67, 29.26], [1.45, 0.83, 30.57], [2.9, 3.37, 30.5], [1.45, 4.17, 31.74], [2.9, 1.71, 31.8], [1.45, 2.55, 33.03], [1.46, 2.77, 46.67], [0.0, 3.61, 44.4], [0.0, 1.94, 42.16], [1.46, 2.78, 39.92], [0.0, 3.62, 37.68], [0.0, 1.92, 35.49], [0.0, 0.25, 46.67], [1.46, 1.1, 44.4], [1.46, 4.45, 42.16], [0.0, 0.26, 39.92], [1.45, 1.09, 37.72], [1.46, 4.48, 35.41]], "relaxed_positions_A": [[0.0, 0.04, 7.09], [1.46, 4.21, 8.27], [0.0, 1.66, 8.33], [1.45, 0.85, 9.57], [0.0, 3.34, 9.51], [1.45, 4.18, 10.81], [0.0, 1.69, 10.85], [0.0, 5.03, 12.15], [1.45, 2.52, 12.15], [1.45, 0.84, 13.49], [0.0, 3.36, 13.49], [1.45, 4.19, 14.78], [0.0, 1.68, 14.78], [1.45, 0.84, 16.08], [0.0, 3.36, 16.08], [0.0, 0.0, 17.41], [1.45, 2.52, 17.41], [1.45, 4.19, 18.74], [0.0, 1.68, 18.74], [1.45, 0.84, 20.04], [0.0, 3.36, 20.04], [1.45, 4.19, 21.33], [0.0, 1.68, 21.33], [0.0, 0.0, 22.66], [1.45, 2.52, 22.66], [1.45, 0.84, 24.0], [0.0, 3.36, 24.0], [1.45, 4.19, 25.29], [0.0, 1.68, 25.29], [1.45, 0.84, 26.58], [0.0, 3.36, 26.58], [2.91, 0.0, 27.93], [1.45, 2.51, 27.94], [1.45, 4.2, 29.24], [2.91, 1.66, 29.27], [1.45, 0.82, 30.58], [2.91, 3.37, 30.52], [1.45, 4.16, 31.74], [2.91, 1.69, 31.81], [1.45, 2.52, 33.0], [1.45, 2.79, 46.7], [0.0, 3.64, 44.43], [0.0, 1.96, 42.19], [1.46, 2.8, 39.95], [0.0, 3.65, 37.73], [0.0, 1.96, 35.52], [0.0, 0.28, 46.7], [1.46, 1.12, 44.43], [1.46, 4.48, 42.19], [0.0, 0.28, 39.95], [1.45, 1.12, 37.76], [1.45, 4.5, 35.44]], "largest_force_eV_per_A": 0.017}, "notes_on_the_results": {"warnings": ["Alone, the slab of MgMoN₂ has states deep in its gap, as a face that isn't fully reconstructed does. Its bare levels, the dipole and the work may therefore be far from a real surface's, and so may the line-up where the crystals hardly bond.", "The Fermi level has reached r²SCAN's own valence band, whose carriers hold it back, so the barriers are less sure. The edges are read just behind the relaxed atoms.", "A negative barrier's size isn't reliable, since the edges were corrected after the charge had settled, and the k-mesh misses the band's extremum. It means that there is little or no barrier, and that the other is about the gap."]}, "run_times": ["structure search with the learned potential PET-MAD and D3 (52 atoms): 112 s on 16 vCPUs (AMD EPYC).", "r²SCAN+rVV10 potentials and edges of a bulk crystal in our DFT code (8 atoms): 4 s on 16 vCPUs (AMD EPYC).", "HSE06 band edges of a bulk crystal in our DFT code (8 atoms): 5 s on 16 vCPUs (AMD EPYC).", "r²SCAN+rVV10 relaxation of a slab in our DFT code, 3 runs (12 to 52 atoms): 17 to 111 s each on 16 vCPUs (AMD EPYC).", "r²SCAN+rVV10 single point of a slab in our DFT code, 3 runs (12 to 52 atoms): 7 to 61 s each on 16 vCPUs (AMD EPYC)."]}